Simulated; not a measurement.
{"material": "amorphous As₁₆Te₈₄", "family": "chalcogenide glasses", "design": {"Ge": 0, "As": 16, "Sb": 0, "Si": 0, "Ga": 0, "chalcogens": {"Te": 100}}, "nominal_atomic_percent": {"As": 16, "Te": 84.0}, "method": "One small cell of this glass, which a learned potential quenched from the melt. r²SCAN-D3 in the DFT code relaxed the atoms without spin, in a cell whose volume the potential had set, and HSE06 was run on the result. A gap lies between a cell's highest filled and lowest empty levels at Γ. The gap without tail states leaves about four orbitals per hundred atoms out of each band. The formation energy is from the elements' crystals, with no correction. The quench is many orders of magnitude faster than any real melt's, and the glass has no hydrogen or pores, so a deposited film may be denser or lighter. This composition may crystallise or unmix when it is really melted. In tests r²SCAN-D3 lowered the potential's resting cells by 20 to 75 meV/atom, so the potential's structures are approximate.", "check_against_measurements": "None of these values has been checked against measurements.", "atoms_in_the_cell": {"As": 14, "Te": 69}, "shows_crystalline_order": false, "formation_energy_ev_per_atom": 0.107, "r2scan_gap_ev": 0.305, "r2scan_gap_without_tail_states_ev": 0.907, "hse06_gap_ev": 0.473, "hse06_gap_without_tail_states_ev": 1.196, "relaxation": {"converged": true, "steps": 42, "energy_change_ev": -3.596, "largest_force_left_ev_per_angstrom": 0.043}, "structure_from_the_learned_potential": {"cubic_cell_side_angstrom": 14.198, "positions_angstrom": {"As": [[5.628, 6.347, 5.757], [5.465, 11.636, 0.407], [7.284, 1.419, 5.749], [6.857, 13.539, 1.209], [2.444, 7.196, 7.904], [8.489, 2.447, 2.305], [6.954, 2.647, 7.914], [3.989, 0.37, 3.217], [9.179, 7.837, 13.907], [1.746, 6.521, 13.444], [12.861, 5.811, 7.389], [8.166, 3.434, 4.578], [10.434, 8.258, 9.058], [10.92, 5.794, 9.0]], "Te": [[11.93, 7.73, 5.775], [4.241, 3.675, 11.556], [9.585, 13.905, 11.762], [10.537, 5.976, 4.111], [9.446, 2.309, 8.72], [12.362, 10.73, 3.821], [7.873, 9.096, 3.517], [3.873, 4.98, 7.162], [8.264, 8.102, 10.592], [14.147, 14.164, 12.533], [0.955, 2.377, 2.879], [10.619, 8.346, 1.905], [3.922, 11.13, 8.441], [6.854, 4.476, 13.537], [3.499, 1.806, 9.5], [3.015, 12.627, 0.587], [12.393, 13.171, 10.451], [10.41, 2.078, 13.023], [2.308, 5.593, 10.993], [13.721, 10.413, 14.176], [7.986, 6.17, 6.981], [2.712, 6.602, 3.058], [4.992, 2.059, 1.409], [5.948, 0.503, 9.077], [6.928, 5.835, 9.538], [2.725, 8.978, 13.101], [8.679, 3.759, 11.51], [0.619, 10.126, 2.555], [3.615, 5.375, 0.707], [11.996, 3.86, 5.754], [14.001, 9.951, 7.345], [5.919, 4.581, 3.786], [2.162, 11.796, 10.504], [4.52, 8.47, 8.97], [2.909, 0.02, 6.835], [9.432, 10.467, 5.688], [12.846, 13.037, 0.451], [11.888, 9.129, 11.105], [3.855, 9.254, 2.209], [8.84, 4.882, 1.284], [5.354, 8.288, 12.374], [6.736, 8.327, 0.721], [0.185, 8.313, 9.532], [9.612, 10.207, 12.72], [5.967, 11.955, 12.033], [10.977, 1.632, 2.5], [5.317, 9.597, 4.648], [3.378, 0.914, 13.582], [1.814, 12.542, 4.798], [9.906, 13.472, 3.575], [0.385, 3.15, 0.271], [12.337, 5.654, 11.209], [8.459, 12.09, 9.274], [12.166, 4.421, 0.915], [1.731, 8.543, 5.743], [0.56, 13.344, 8.809], [12.942, 7.119, 0.689], [9.797, 0.714, 6.326], [4.146, 2.083, 5.273], [6.085, 13.073, 3.736], [0.635, 3.474, 8.741], [0.632, 4.755, 4.196], [12.984, 2.986, 10.839], [13.305, 13.103, 5.079], [9.102, 12.116, 1.124], [6.846, 0.375, 12.449], [7.049, 10.834, 7.097], [10.95, 11.741, 8.088], [13.53, 1.665, 7.002]]}}, "structure_relaxed_by_dft": {"cubic_cell_side_angstrom": 14.198, "positions_angstrom": {"As": [[5.377, 6.078, 6.099], [5.673, 11.387, 0.717], [7.19, 1.312, 6.021], [7.078, 13.341, 1.275], [1.898, 7.097, 7.869], [8.442, 2.263, 2.574], [6.638, 2.61, 8.085], [4.034, 0.019, 3.18], [9.309, 8.162, 13.905], [1.639, 6.444, 13.438], [12.594, 5.969, 7.302], [7.985, 3.353, 4.792], [10.493, 8.375, 8.973], [10.673, 5.885, 8.872]], "Te": [[11.737, 8.237, 5.837], [4.359, 4.405, 11.03], [9.969, 13.611, 11.87], [9.542, 6.394, 4.616], [8.976, 2.003, 9.16], [12.613, 11.264, 3.662], [7.839, 8.642, 3.927], [3.143, 4.994, 6.841], [8.335, 8.615, 10.493], [0.619, 0.004, 12.128], [0.936, 3.081, 3.169], [10.733, 8.111, 1.897], [4.107, 10.669, 8.489], [6.968, 3.675, 13.447], [3.061, 2.18, 9.963], [3.309, 12.668, 0.682], [12.88, 13.635, 10.147], [10.689, 1.936, 12.861], [1.302, 5.646, 10.964], [13.849, 10.474, 14.098], [8.421, 6.026, 7.252], [2.674, 5.938, 2.451], [4.775, 2.158, 1.657], [5.304, 0.63, 9.261], [7.237, 6.11, 10.105], [2.966, 8.894, 13.299], [8.939, 4.096, 11.49], [0.541, 9.939, 2.475], [3.651, 4.936, 14.014], [11.74, 4.263, 5.448], [13.299, 10.481, 7.042], [5.689, 4.521, 3.989], [2.874, 12.249, 10.442], [4.048, 8.003, 9.174], [3.664, 13.565, 6.753], [9.53, 10.604, 5.669], [13.65, 13.32, 0.218], [12.109, 9.115, 10.98], [3.755, 8.532, 2.124], [8.434, 4.592, 1.37], [5.516, 8.053, 12.568], [6.966, 8.206, 0.935], [0.15, 9.486, 9.434], [9.843, 10.673, 13.219], [6.159, 11.421, 12.29], [11.028, 1.845, 2.898], [4.577, 8.498, 5.028], [3.855, 0.808, 13.538], [2.311, 12.263, 4.544], [10.197, 13.733, 4.206], [0.085, 2.902, 0.444], [12.646, 5.667, 11.097], [7.988, 12.321, 8.941], [11.994, 4.342, 0.596], [1.853, 8.527, 5.662], [1.083, 13.721, 8.466], [12.835, 7.151, 0.43], [9.947, 1.314, 6.579], [4.273, 1.788, 5.339], [6.027, 12.636, 3.822], [0.162, 3.688, 8.308], [13.914, 5.362, 3.973], [12.609, 2.865, 10.473], [14.065, 13.625, 4.254], [9.431, 12.116, 1.399], [7.211, 14.018, 12.58], [7.11, 10.536, 7.04], [10.722, 11.857, 8.045], [13.984, 1.545, 6.579]]}}, "run_times": ["a learned potential's quench at 0.5 K/ps in LAMMPS, 4 melts to a run, 4 runs (400 atoms): 4,820 to 6,096 s each on 4 vCPUs (AMD EPYC).", "a learned potential's quench of 6 small cells in LAMMPS (77 atoms): 181 s on 4 vCPUs (AMD EPYC).", "r²SCAN-D3 relaxation, 6 runs (77 to 83 atoms): 286 to 780 s each on 16 vCPUs (Intel Xeon).", "r²SCAN-D3 single point, 6 runs (77 to 83 atoms): 12 to 41 s each on 16 vCPUs (Intel Xeon).", "HSE06 single point, 6 runs (77 to 83 atoms): 37 to 104 s each on 16 vCPUs (Intel Xeon)."]}